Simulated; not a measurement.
{"formula": "Ca3Au2Sn3", "space_group": "Cmcm", "property": "orbital make-up of the electronic states", "method": {"name": "r²SCAN, with Löwdin's projections of the states", "program": "our DFT code", "known_error": "In our tests on 61 crystals, our DFT code and VASP agreed within 0.05 eV on a centre and 1 point on a share nine times in ten, but another choice of orbitals often changes a share by 10 to 60% of itself, and typically moves a centre by 0.1 eV, or by 0.3 for an early metal's d and 0.7 for a metal's p."}, "notes": ["Our DFT code projects the states on free atoms' orbitals, made orthogonal by Löwdin's method, and our own script averages over energy, so counts and shares are approximate.", "A shell's centre is the mean energy of the middle 80% of its filled states, over all its element's atoms, and its marks are the means around their 10% and 90% points. Its count includes its share of the bonds, so a formally empty shell has one too.", "Energies are from the Fermi level, and states are counted down to −12 eV, or −17 for Sn 5s and Sn 5p. A shell may have gaps between its marks, so its centre is a mean and needn't be a level. Weight in a distant band can pull a mark far out, and the centre too.", "Densities of states are of both spins, and are converged to about 5%, except beside narrow peaks and in dips. Those at the Fermi level are averaged over about 0.1 eV, so beside a steep edge they take in its tail.", "The rest of the states lies in shells that aren't named, such as most elements' outer s, or in no orbital, as between the atoms. Most metals' empty p shells aren't projected on, so their neighbours' counts and shares take in part of that weight.", "The empty d shell of Ca is projected on for the shares, and not for the counts.", "The d shell of Ca is wide enough to take in part of the neighbours' states, so its weight at the Fermi level can be too high.", "These states are calculated without spin–orbit coupling, which would split Au 5d and Sn 5p."], "structure": {"cell": {"a": 4.663, "b": 11.174, "c": 15.696}, "sites": [["Ca", "4c", 0, 0.1407, 0.25], ["Ca", "8f", 0, 0.4128, 0.1114], ["Au", "8f", 0, 0.2969, 0.6066], ["Sn", "4c", 0, 0.8483, 0.25], ["Sn", "8f", 0, 0.1212, 0.0355]], "relaxed_in": "r²SCAN", "starting_structure": "a guess, made by putting other elements into a known structure and scaling its cell"}, "values": {"filled_shells": {"Au 5d": {"electrons_per_atom": 9.7, "centre_eV": -4.9, "lower_mark_eV": -5.6, "upper_mark_eV": -3.9}, "Sn 5s": {"electrons_per_atom": 1.6, "centre_eV": -7.34, "lower_mark_eV": -9.3, "upper_mark_eV": -2.8}, "Sn 5p": {"electrons_per_atom": 3.6, "centre_eV": -2.33, "lower_mark_eV": -5.6, "upper_mark_eV": -0.5}}, "states_at_the_fermi_level_per_eV_per_atom": 0.35, "mean_states_per_eV_per_atom_in_ranges_from_the_fermi_level": {"−1.5 to 0 eV": 0.52, "−0.3 to 0 eV": 0.39, "0 to 0.3 eV": 0.3, "0 to 1.5 eV": 0.33}, "shares_at_the_fermi_level_percent": {"Sn 5p": 51, "Ca 3d": 29, "Au 5d": 7, "Sn 5s": 2, "the rest": 10}, "states_at_the_fermi_level_per_eV_per_atom_of_its_element": {"Ca 3d": 0.27, "Au 5d": 0.094, "Sn 5s": 0.022, "Sn 5p": 0.48}}, "ground_state": {"method": "r²SCAN", "program": "our DFT code", "energy_above_hull_meV_per_atom": 17, "magnetic_order": "none"}, "notes_on_the_results": {"notes": ["Within 1.5 eV of the Fermi level the density of states, per eV and atom and averaged over about 0.1 eV, is highest (0.73) at the upper end of that range. Within 1.5 eV of the Fermi level it is lowest (0.15) at +0.80 eV."]}, "run_times": {"this_property": ["Our DFT code, r²SCAN single point with density of states, 2 runs (16 atoms, 192 k-points, 1,125-point k-mesh for the density of states): 2.1 to 2.8 min each on 16 vCPUs (Intel Xeon).", "Of these, the runs added for the analysis of the shells (methods run: r²SCAN) used 44 vCPU-minutes.", "Of these, the runs added for the analysis of the Fermi level (methods run: r²SCAN) used 34 vCPU-minutes.", "A calculation may also rest on runs that weren't added for it."]}}